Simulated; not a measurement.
{"formula": "GaSnSe", "space_group": "R-3m", "property": "orbital make-up of the electronic states", "method": {"name": "r²SCAN+rVV10, with Löwdin's projections of the states", "program": "our DFT code", "known_error": "In our tests on 61 crystals, our DFT code and VASP agreed within 0.05 eV on a centre and 1 point on a share nine times in ten, but another choice of orbitals often changes a share by 10 to 60% of itself, and typically moves a centre by 0.1 eV, or by 0.3 for an early metal's d and 0.7 for a metal's p."}, "notes": ["Our DFT code projects the states on free atoms' orbitals, made orthogonal by Löwdin's method, and our own script averages over energy, so counts and shares are approximate.", "A shell's centre is the mean energy of the middle 80% of its filled states, over all its element's atoms, and its marks are the means around their 10% and 90% points. Its count includes its share of the bonds, so a formally empty shell has one too.", "Energies are from the Fermi level, and states are counted down to −17 eV. A shell may have gaps between its marks, so its centre is a mean and needn't be a level. Weight in a distant band can pull a mark far out, and the centre too.", "Densities of states are of both spins, and are converged to about 5%, except beside narrow peaks and in dips. Those at the Fermi level are averaged over about 0.1 eV, so beside a steep edge they take in its tail.", "The rest of the states lies in shells that aren't named, such as most elements' outer s, or in no orbital, as between the atoms.", "These states are calculated without spin–orbit coupling, which would split Se 4p and Sn 5p."], "caution": "The crystal's structure or ground state is in some doubt; see the notes after the results.", "structure": {"cell": {"a": 4.086, "c": 35.032}, "sites": [["Ga", "6c", 0, 0, 0.2603], ["Sn", "6c", 0, 0, 0.1856], ["Se", "6c", 0, 0, 0.3787]], "relaxed_in": "r²SCAN+rVV10", "starting_structure": "a guess, made by putting other elements into a structure that a learned potential had relaxed, and scaling its cell"}, "values": {"filled_shells": {"Ga 4s": {"electrons_per_atom": 1.2, "centre_eV": -7.61, "lower_mark_eV": -12.2, "upper_mark_eV": -4.0}, "Ga 4p": {"electrons_per_atom": 1.7, "centre_eV": null, "lower_mark_eV": null, "upper_mark_eV": -2.8}, "Sn 5s": {"electrons_per_atom": 1.3, "centre_eV": -8.2, "lower_mark_eV": -10.8, "upper_mark_eV": -4.2}, "Sn 5p": {"electrons_per_atom": 2.7, "centre_eV": -3.42, "lower_mark_eV": -8.2, "upper_mark_eV": -1.0}, "Se 4p": {"electrons_per_atom": 4.4, "centre_eV": -4.11, "lower_mark_eV": -7.1, "upper_mark_eV": -2.3}}, "states_at_the_fermi_level_per_eV_per_atom": 0.2, "mean_states_per_eV_per_atom_in_ranges_from_the_fermi_level": {"−1.5 to 0 eV": 0.16, "−0.3 to 0 eV": 0.12, "0 to 0.3 eV": 0.33, "0 to 1.5 eV": 0.46}, "shares_at_the_fermi_level_percent": {"Ga 4s": 26, "Sn 5p": 24, "Se 4p": 23, "Ga 4p": 13, "Sn 5s": 5, "the rest": 8}, "states_at_the_fermi_level_per_eV_per_atom_of_its_element": {"Ga 4s": 0.16, "Ga 4p": 0.082, "Sn 5s": 0.029, "Sn 5p": 0.14, "Se 4p": 0.14}}, "ground_state": {"method": "r²SCAN+rVV10", "program": "our DFT code", "energy_above_hull_meV_per_atom": 189, "magnetic_order": "none"}, "notes_on_the_results": {"notes": ["Part of Ga 4p lies far down, among the s bands, which pull its lower mark down to −14.3 eV, and can pull its centre too, which comes out at −5.74 eV, so neither is given as a value.", "Within 1.5 eV of the Fermi level the density of states, per eV and atom and averaged over about 0.1 eV, is highest (0.66) at +1.15 eV. Within 1.5 eV of the Fermi level it is lowest (0.097) at −0.45 eV.", "The remaining notes are on the crystal's structure and ground state.", "The crystal's relaxation moved far from the starting structure."]}, "run_times": {"this_property": ["Our DFT code, r²SCAN+rVV10 single point with density of states (6 atoms, 10×10×10 k-mesh, 19×19×19 k-mesh for the density of states): 29 s on 16 vCPUs (AMD EPYC)."]}}